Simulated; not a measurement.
{"material": "R3m InSe(0001) on Pnma YF₃(101)", "family": "junctions of semiconductors and insulators", "design": {"substrate": "YF3", "film": "InSe R3m", "fit": 1}, "method": "One abrupt interface between two stoichiometric slabs in vacuum, at 0 K, with the film strained to the substrate. Indices are on the axes of each space group's standard setting. Each crystal was relaxed beforehand in r²SCAN+rVV10 in VASP. The learned potential PET-MAD ranked its faces and endings, and with D3 chose the arrangement, and but for magnetic metals and some other magnets set the film's thinning and inner displacements and each slab's far face, which DFT holds as they are. r²SCAN+rVV10 in our DFT code (PAW, 480 eV, dipole correction) relaxed up to 6 Å on each side of the interface, and the same atoms of each slab alone, for up to three pairs of endings. The values are those of the pair with the highest work of separation less the cost of its two cuts, which is the potential's less what the bare slabs gain in DFT. Band edges are those of the unstrained bulk crystals in HSE06, plus any spin–orbit shift from r²SCAN in VASP, lined up by the atoms' potentials in each slab's middle, and followed to the interface along any field there.", "check_against_measurements": {"summary": "The valence offsets were compared with published measurements on 103 pairs, whatever face was measured, and the conduction offsets on 40, many of them derived from measured gaps. They were 0.91 and 0.93 eV off (root mean square). Half of the valence offsets were within 0.38 eV, but 19 missed by over 1 eV, and the worst by 3.9 eV. Sorted afterwards, those with a face that is said to be made neutral by a partly filled plane, or with a warning of a field, did no better than predicting no change, and those with a gap of over 6 eV were about 1.2 eV off. The work and the dipole are unchecked. About a fifth of the library was added after this comparison: most of its magnets, ordered alloys and semimetals, every crystal of over 24 atoms, and those with Pr, Nd or a noble gas.", "properties": {"valence offset": {"bar": "missed, with a mean error in a change of 0.92 eV, against a bar of 0.35 and 1.76 for predicting no change", "least_change_taken_as_resolved": "0.95 eV"}, "conduction offset": {"bar": "missed, with a mean error in a change of 0.70 eV, against a bar of 0.35 and 1.42 for predicting no change", "least_change_taken_as_resolved": "0.95 eV"}}}, "known_limit": "Our DFT code often warns that a k-mesh, which is shifted off Γ, lacks the crystal's symmetry. For 107 bulk crystals with that warning, the HSE06 gaps were within 0.1 eV of VASP's. Its effect on the slabs is untested.", "warnings": ["Nothing tests how far the two crystals would react in time, or whether this interface could be grown. Other faces, endings or oxygen contents can give very different values."], "caution": "Some of these results are doubtful; see the notes after them.", "substrate": {"formula": "YF3", "space_group": "Pnma", "lattice_lengths_A": [6.37, 6.835, 4.34], "face": "(101)", "cells_in_the_ending": 1, "outer_planes_before_relaxing": "F, F at 0.6 Å, F₂ at 1.0 Å, Y at 1.3 Å (the cut goes through a plane of F₂, and leaves it partly filled, with F)", "on_the_relaxed_bare_face": "each element's outermost atom lies at a depth of 0.0 Å for F and 1.3 Å for Y", "hse06_gap_eV": 10.31, "r2scan_rvv10_gap_without_spin_orbit_coupling_eV": 8.72, "spin_orbit_coupling_included": true, "bare_ionisation_energy_eV": 10.91, "bare_electron_affinity_eV": 0.59}, "film": {"formula": "InSe", "space_group": "R3m", "lattice_lengths_A": [4.022, 4.022, 25.297], "face": "(0001)", "cells_in_the_ending": 1, "outer_planes_before_relaxing": "Se, In at 1.3 Å", "on_the_relaxed_bare_face": "each element's outermost atom lies at a depth of 0.0 Å for Se and 1.3 Å for In", "note": "The lattice lengths are the unstrained crystal's, and the bare levels the strained film's.", "hse06_gap_eV": 1.12, "r2scan_rvv10_gap_without_spin_orbit_coupling_eV": 0.8, "spin_orbit_coupling_included": true, "bare_ionisation_energy_eV": 5.63, "bare_electron_affinity_eV": 4.5}, "fit": "4 cells of InSe(0001) on 1 of YF₃(101), with [10-10] along [010], in 52.7 Å² and 144 atoms; the film is strained by −1.9% and −4.2% in the plane and +2.1% along its normal", "values": {"valence_offset_eV": 4.92, "conduction_offset_eV": -4.27, "work_of_separation_J_per_m2": 0.26, "shortest_distance_across_A": 2.91, "interface_dipole_eV": -0.36, "alignment": "straddling (type I), with the lower conduction edge in InSe and the higher valence edge in InSe"}, "standard_errors": {}, "definitions": {"valence_offset_eV": "The film's valence edge less the substrate's.", "conduction_offset_eV": "The film's conduction edge less the substrate's.", "work_of_separation_J_per_m2": "The energy to part the interface into two relaxed slabs, with the film still strained.", "shortest_distance_across_A": "The shortest distance between an atom of the substrate and one of the film.", "interface_dipole_eV": "How far joining raises the film's levels against the substrate's, from where a common vacuum level puts them."}, "search": ["the learned potential PET-MAD, with D3's dispersion, relaxed 32 placings, and has a work of separation of 0.29 J/m² for this one", "YF₃ ends, before relaxing and in one cell of its face, in F, F at 0.6 Å, F₂ at 1.0 Å, Y at 1.3 Å (the cut goes through a plane of F₂, and leaves it partly filled, with F)", "InSe ends, before relaxing and in one cell of its face, in Se, In at 1.3 Å"], "other_endings": [], "bonding": "shortest distance across 2.91 Å (Se–F, the film's atom first); contacts within 1.17 times their covalent radii and 0.7 Å of both atoms' shortest: Se–Y 3.8 per nm² at 3.38–3.59 Å", "structure": {"cell_A": [[6.835, 0.0, 0.0], [0.0, 7.708, 0.0], [0.0, 0.0, 60.48]], "symbols": "F F F F Y Y F F F F Y Y F F F F F F F F Y Y F F F F Y Y F F F F F F F F Y Y F F F F Y Y F F F F F F F F Y Y F F F F Y Y F F F F F F F F Y Y F F F F Y Y F F F F F F F F Y Y F F F F Y Y F F F F Se In In Se Se In In Se Se In In Se Se In In Se Se In In Se Se In In Se Se In In Se Se In In Se Se In In Se Se In In Se Se In In Se Se In In Se", "substrate_atoms": 96, "positions_from_the_learned_potential_A": [[1.71, 5.77, 6.99], [1.71, 2.04, 7.53], [3.79, 0.32, 7.75], [6.47, 0.32, 7.75], [1.71, 4.05, 8.33], [1.71, 7.63, 8.42], [3.89, 3.42, 8.54], [6.36, 3.42, 8.54], [3.09, 5.75, 9.11], [0.33, 5.75, 9.11], [5.13, 1.41, 9.1], [5.13, 4.99, 9.72], [2.98, 1.25, 9.94], [0.44, 1.25, 9.94], [5.13, 7.21, 10.33], [1.71, 3.67, 10.52], [5.13, 2.98, 10.89], [1.71, 7.03, 11.21], [3.86, 5.31, 11.55], [6.39, 5.31, 11.55], [1.71, 1.48, 11.81], [1.71, 5.08, 12.33], [3.86, 0.91, 12.36], [6.39, 0.91, 12.36], [2.99, 3.23, 12.73], [0.43, 3.23, 12.73], [5.13, 6.76, 12.8], [5.13, 2.6, 13.25], [2.99, 6.51, 13.57], [0.43, 6.51, 13.57], [5.13, 4.8, 13.97], [1.71, 1.16, 14.12], [5.13, 0.53, 14.58], [1.71, 4.6, 14.73], [3.85, 2.89, 15.12], [6.4, 2.89, 15.12], [1.71, 6.79, 15.45], [1.71, 2.63, 15.9], [3.85, 6.17, 15.97], [6.4, 6.17, 15.97], [2.99, 0.78, 16.31], [0.43, 0.78, 16.31], [5.13, 4.32, 16.39], [5.13, 0.16, 16.84], [2.99, 4.06, 17.16], [0.43, 4.06, 17.16], [5.13, 2.35, 17.55], [1.71, 6.43, 17.7], [5.13, 5.79, 18.16], [1.71, 2.16, 18.31], [3.85, 0.45, 18.71], [6.4, 0.45, 18.71], [1.71, 4.35, 19.03], [1.71, 0.19, 19.48], [3.85, 3.72, 19.55], [6.4, 3.72, 19.55], [2.99, 6.05, 19.9], [0.43, 6.05, 19.9], [5.13, 1.88, 19.97], [5.13, 5.42, 20.42], [2.99, 1.62, 20.75], [0.43, 1.62, 20.75], [5.13, 7.62, 21.14], [1.71, 3.98, 21.29], [5.13, 3.35, 21.75], [1.71, 7.42, 21.9], [3.85, 5.71, 22.3], [6.4, 5.71, 22.3], [1.71, 1.91, 22.62], [1.71, 5.45, 23.05], [3.85, 1.31, 23.17], [6.41, 1.31, 23.17], [2.97, 3.61, 23.5], [0.44, 3.61, 23.5], [5.13, 7.15, 23.54], [5.13, 3.04, 24.04], [2.97, 6.91, 24.31], [0.44, 6.91, 24.31], [5.13, 5.2, 24.7], [1.71, 1.54, 25.0], [5.13, 0.85, 25.36], [1.71, 5.02, 25.56], [3.84, 3.26, 25.92], [6.41, 3.26, 25.92], [1.71, 7.24, 26.14], [1.71, 3.11, 26.78], [3.74, 6.51, 26.74], [6.51, 6.5, 26.75], [2.94, 1.12, 27.35], [0.47, 1.11, 27.36], [5.12, 4.61, 27.36], [5.12, 0.5, 27.55], [3.05, 4.24, 28.1], [0.37, 4.23, 28.11], [5.12, 2.53, 28.26], [5.11, 6.39, 28.79], [0.66, 4.47, 53.49], [6.33, 2.54, 52.16], [6.33, 2.55, 49.37], [4.07, 6.4, 48.04], [6.34, 2.54, 44.88], [5.18, 4.47, 43.55], [5.19, 4.47, 40.77], [6.34, 2.55, 39.43], [5.2, 4.47, 36.28], [4.03, 2.54, 34.97], [0.7, 0.6, 32.16], [5.21, 4.44, 30.92], [0.66, 0.62, 53.49], [6.33, 6.4, 52.16], [6.33, 6.4, 49.37], [4.07, 2.55, 48.04], [6.34, 6.4, 44.88], [5.18, 0.62, 43.55], [5.19, 0.62, 40.77], [6.34, 6.4, 39.43], [5.2, 0.62, 36.28], [4.03, 6.4, 34.94], [0.67, 4.47, 32.14], [5.22, 0.65, 30.93], [4.08, 6.4, 53.49], [2.92, 4.47, 52.16], [2.91, 4.47, 49.37], [0.65, 0.62, 48.04], [2.92, 4.47, 44.88], [1.77, 6.4, 43.55], [1.77, 6.4, 40.77], [2.93, 4.47, 39.43], [1.78, 6.4, 36.28], [0.63, 4.47, 34.94], [4.02, 2.56, 32.22], [1.8, 6.39, 30.76], [4.08, 2.54, 53.49], [2.92, 0.62, 52.16], [2.91, 0.62, 49.37], [0.65, 4.47, 48.04], [2.92, 0.62, 44.88], [1.77, 2.54, 43.55], [1.77, 2.55, 40.77], [2.93, 0.62, 39.43], [1.78, 2.54, 36.28], [0.63, 0.61, 34.94], [4.03, 6.38, 32.15], [1.81, 2.54, 30.81]], "relaxed_positions_A": [[1.71, 5.77, 6.99], [1.71, 2.04, 7.53], [3.79, 0.32, 7.75], [6.47, 0.32, 7.75], [1.71, 4.05, 8.33], [1.71, 7.63, 8.42], [3.89, 3.42, 8.54], [6.36, 3.42, 8.54], [3.09, 5.75, 9.11], [0.33, 5.75, 9.11], [5.13, 1.41, 9.1], [5.13, 4.99, 9.72], [2.98, 1.25, 9.94], [0.44, 1.25, 9.94], [5.13, 7.21, 10.33], [1.71, 3.67, 10.52], [5.13, 2.98, 10.89], [1.71, 7.03, 11.21], [3.86, 5.31, 11.55], [6.39, 5.31, 11.55], [1.71, 1.48, 11.81], [1.71, 5.08, 12.33], [3.86, 0.91, 12.36], [6.39, 0.91, 12.36], [2.99, 3.23, 12.73], [0.43, 3.23, 12.73], [5.13, 6.76, 12.8], [5.13, 2.6, 13.25], [2.99, 6.51, 13.57], [0.43, 6.51, 13.57], [5.13, 4.8, 13.97], [1.71, 1.16, 14.12], [5.13, 0.53, 14.58], [1.71, 4.6, 14.73], [3.85, 2.89, 15.12], [6.4, 2.89, 15.12], [1.71, 6.79, 15.45], [1.71, 2.63, 15.9], [3.85, 6.17, 15.97], [6.4, 6.17, 15.97], [2.99, 0.78, 16.31], [0.43, 0.78, 16.31], [5.13, 4.32, 16.39], [5.13, 0.16, 16.84], [2.99, 4.06, 17.16], [0.43, 4.06, 17.16], [5.13, 2.35, 17.55], [1.71, 6.43, 17.7], [5.13, 5.79, 18.16], [1.71, 2.16, 18.31], [3.85, 0.45, 18.71], [6.4, 0.45, 18.71], [1.71, 4.35, 19.03], [1.71, 0.19, 19.48], [3.85, 3.72, 19.55], [6.4, 3.72, 19.55], [2.99, 6.05, 19.9], [0.43, 6.05, 19.9], [5.13, 1.88, 19.97], [5.13, 5.42, 20.42], [2.99, 1.62, 20.75], [0.43, 1.62, 20.75], [5.13, 7.62, 21.14], [1.71, 3.98, 21.29], [5.13, 3.35, 21.75], [1.71, 7.42, 21.9], [3.85, 5.71, 22.3], [6.4, 5.71, 22.3], [1.71, 1.91, 22.62], [1.71, 5.45, 23.07], [3.85, 1.3, 23.16], [6.41, 1.3, 23.16], [2.98, 3.61, 23.49], [0.44, 3.61, 23.49], [5.13, 7.14, 23.54], [5.13, 3.02, 24.04], [2.97, 6.91, 24.29], [0.44, 6.91, 24.3], [5.13, 5.19, 24.69], [1.71, 1.54, 24.98], [5.13, 0.84, 25.35], [1.71, 5.01, 25.52], [3.84, 3.25, 25.88], [6.41, 3.25, 25.89], [1.71, 7.24, 26.13], [1.71, 3.11, 26.77], [3.74, 6.51, 26.7], [6.51, 6.51, 26.72], [2.94, 1.12, 27.32], [0.47, 1.12, 27.32], [5.12, 4.61, 27.32], [5.13, 0.49, 27.55], [3.05, 4.26, 28.06], [0.36, 4.25, 28.06], [5.12, 2.54, 28.21], [5.11, 6.38, 28.75], [0.67, 4.46, 53.49], [6.35, 2.54, 52.16], [6.34, 2.54, 49.37], [4.08, 6.39, 48.04], [6.35, 2.54, 44.89], [5.19, 4.46, 43.55], [5.2, 4.47, 40.77], [6.36, 2.54, 39.44], [5.21, 4.46, 36.28], [4.05, 2.53, 34.97], [0.7, 0.6, 32.17], [5.21, 4.43, 30.9], [0.67, 0.61, 53.49], [6.35, 6.39, 52.16], [6.34, 6.39, 49.37], [4.08, 2.54, 48.04], [6.35, 6.39, 44.89], [5.19, 0.61, 43.55], [5.2, 0.61, 40.77], [6.36, 6.39, 39.44], [5.21, 0.61, 36.28], [4.05, 6.39, 34.93], [0.67, 4.46, 32.14], [5.22, 0.65, 30.92], [4.09, 6.39, 53.49], [2.93, 4.46, 52.16], [2.92, 4.47, 49.37], [0.66, 0.61, 48.04], [2.93, 4.46, 44.89], [1.78, 6.39, 43.55], [1.78, 6.39, 40.77], [2.94, 4.47, 39.44], [1.79, 6.39, 36.28], [0.64, 4.46, 34.93], [4.02, 2.55, 32.22], [1.79, 6.39, 30.77], [4.09, 2.54, 53.49], [2.93, 0.61, 52.16], [2.92, 0.61, 49.37], [0.66, 4.47, 48.04], [2.93, 0.61, 44.89], [1.78, 2.53, 43.55], [1.78, 2.54, 40.77], [2.94, 0.61, 39.44], [1.79, 2.54, 36.28], [0.64, 0.61, 34.95], [4.04, 6.38, 32.14], [1.81, 2.53, 30.8]], "largest_force_eV_per_A": 0.062}, "notes_on_the_results": {"warnings": ["YF₃'s bare levels, and so the dipole, are those of its partly filled plane, and may be far from a real surface's. So may the line-up, where the crystals hardly bond."]}, "run_times": ["structure search with the learned potential PET-MAD and D3 (144 atoms): 293 s on 16 vCPUs (AMD EPYC).", "r²SCAN+rVV10 potentials and edges of a bulk crystal in our DFT code, 2 runs (4 to 16 atoms): 5 to 8 s each on 16 vCPUs (AMD EPYC, Intel Xeon).", "HSE06 band edges of a bulk crystal in our DFT code, 2 runs (4 to 16 atoms): 9 to 13 s each on 16 vCPUs (AMD EPYC, Intel Xeon).", "r²SCAN+rVV10 relaxation of a slab in our DFT code, 3 runs (48 to 144 atoms): 33 to 251 s each on 16 vCPUs (AMD EPYC).", "r²SCAN+rVV10 single point of a slab in our DFT code, 3 runs (48 to 144 atoms): 50 to 274 s each on 16 vCPUs (AMD EPYC)."]}